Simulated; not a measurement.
{"formula": "Ba2MgSb2", "space_group": "Ibam", "property": "lattice thermal conductivity", "of": {"temperature_K": 300}, "method": {"name": "the phonons' Boltzmann equation with three-phonon, four-phonon and isotope scattering, and wave-like tunnelling between branches, on forces from r²SCAN+rVV10", "program": "The DFT code, phono3py 4.13 and FourPhonon 1.3, with our own scripts for the force constants", "known_error": "In our test of r²SCAN near 300 K on 44 crystals that are bonded in three dimensions, it lay typically 13% above single crystals' measured values and 50% above polycrystals', and one in ten was off by a factor of 2."}, "notes": ["The crystal is taken as perfectly ordered, and any mixing of its elements on one kind of site, as in a solid solution, would usually lower the conductivity, and greatly if their masses differ widely.", "The conductivity is a mean over directions, for the perfect lattice as it is at 0 K, whether or not that survives to this temperature.", "The force constants were fitted to the forces in 128 randomly displaced supercells, with Born charges found by perturbation theory with r²SCAN.", "The strongest bonds set the cubic forces' share, which says little of a loosely held atom.", "The carriers' medians are weighted by the heat that each mode carries, and that of the free path needn't be the product of the other two. These medians follow whichever modes still carry the heat, so more scattering can raise them.", "Branches are counted from the lowest at each wavevector.", "The phonons' mesh has 990 wavevectors, and a listed mode's share of the heat is that of all its equivalent wavevectors together. The modes nearest Γ also stand for the longer waves that the mesh misses, so their shares, and those of the lowest frequencies, depend on the mesh.", "Tunnelling between branches is in the conductivity, and is left out of the shares of the heat and of the medians.", "Wavevectors q are in the reciprocal axes of the conventional cell. After ≡ comes the shortest equivalent one.", "The values leave out spin–orbit coupling.", "The remaining notes are on the crystal's structure and ground state.", "Without spin–orbit coupling, a narrow gap in r²SCAN+rVV10 of a compound of Sb, Te, Hg or Tl can be too wide as well as too narrow."], "structure": {"cell": {"a": 7.424, "b": 14.312, "c": 7.047}, "sites": [["Ba", "8j", 0.1887, 0.3589, 0], ["Mg", "4a", 0, 0, 0.25], ["Sb", "8j", 0.2141, 0.1128, 0]], "relaxed_in": "r²SCAN+rVV10", "starting_structure": "a guess, made by putting other elements into another crystal's structure, and relaxing or resizing it with learned potentials"}, "values": {"conductivity_W_per_m_K": 1.5, "conductivity_by_axis_W_per_m_K": {"a": 1.2, "b": 1.2, "c": 2.0}, "isotopically_pure_conductivity_W_per_m_K": 1.5, "conductivity_in_100_nm_grains_W_per_m_K": 1.1, "conductivity_by_axis_within_one_100_nm_grain_W_per_m_K": {"a": 0.9, "b": 0.86, "c": 1.6}, "frequency_below_which_heat_is_carried_in_100_nm_grains_cm-1": {"50%": 44, "90%": 93}, "percent_of_heat_by_the_lowest_three_branches_in_100_nm_grains": 54, "lattice_thermal_diffusivity_mm2_per_s": 1.4, "isochoric_heat_capacity_MJ_per_m3_K": 1.07, "heat_carriers": {"median_free_path_nm": 17, "median_speed_km_per_s": 1.6, "median_lifetime_ps": 9.9, "percent_of_heat_capacity_that_carries_half_the_heat": 1.6}, "frequency_below_which_heat_is_carried_cm-1": {"50%": 34, "90%": 84}, "percent_of_heat_by_frequency_cm-1": {"0 to 20": 26, "20 to 40": 32, "40 to 60": 15, "60 to 80": 15, "80 to 100": 7, "100 to 120": 2, "over 120": 3}, "percent_of_heat_by_branch": {"1": 21, "2": 22, "3": 22, "4": 3, "5": 2, "6": 2, "7 to 30": 27}, "modes_that_carry_the_most_heat": [{"branch": 3, "at": "q = (1/9, 1/5, 1/11)", "equivalent_wavevectors": 8, "frequency_cm-1": 27, "speed_km_per_s": 3.2, "lifetime_ps": 30, "percent_of_heat": 2.8}, {"branch": 3, "at": "q = (0, 1/5, 1/11)", "equivalent_wavevectors": 4, "frequency_cm-1": 21, "speed_km_per_s": 3.2, "lifetime_ps": 36, "percent_of_heat": 1.9}, {"branch": 2, "at": "q = (0, 0, 1/11)", "equivalent_wavevectors": 2, "frequency_cm-1": 9, "speed_km_per_s": 2.0, "lifetime_ps": 180, "percent_of_heat": 1.9}, {"branch": 1, "at": "q = (0, 0, 1/11)", "equivalent_wavevectors": 2, "frequency_cm-1": 7, "speed_km_per_s": 1.7, "lifetime_ps": 240, "percent_of_heat": 1.9}, {"branch": 1, "at": "q = (0, 1/5, 0)", "equivalent_wavevectors": 2, "frequency_cm-1": 8, "speed_km_per_s": 1.6, "lifetime_ps": 240, "percent_of_heat": 1.8}, {"branch": 3, "at": "q = (1/9, 1/5, 0)", "equivalent_wavevectors": 4, "frequency_cm-1": 23, "speed_km_per_s": 3.2, "lifetime_ps": 32, "percent_of_heat": 1.8}, {"branch": 2, "at": "q = (1/9, 0, 0)", "equivalent_wavevectors": 2, "frequency_cm-1": 10, "speed_km_per_s": 2.0, "lifetime_ps": 130, "percent_of_heat": 1.7}, {"branch": 3, "at": "q = (1/9, 0, 1/11)", "equivalent_wavevectors": 4, "frequency_cm-1": 23, "speed_km_per_s": 3.4, "lifetime_ps": 27, "percent_of_heat": 1.6}], "heat_capacity_weighted_anharmonic_linewidth_percent_of_frequency": 1.8, "cubic_forces_at_classical_thermal_displacements_percent_of_harmonic": 20, "four_phonon_percent_of_heat_carrying_phonons_scattering": 9, "tunnelling_percent_of_conductivity": 7}, "ground_state": {"method": "r²SCAN+rVV10", "program": "dft", "energy_above_hull_meV_per_atom": 0, "magnetic_order": "none"}, "notes_on_the_results": {"notes": ["The conductivity would be 11% higher without four-phonon scattering, and 1% lower in the relaxation-time approximation.", "Our own correction for the longest sound waves, which phono3py's mesh samples poorly, gives 10% of the conductivity.", "The grains' walls are taken to scatter every phonon. The conductivity in grains includes 0.10 W/(m K) of tunnelling, which was calculated again with the walls' scattering added to the modes' widths. The values by axis within one grain include tunnelling.", "Tunnelling isn't calculated again for the mean values without four-phonon scattering and with one isotope of each element, but is held at 0.10 W/(m K).", "By the fitted force constants, the lowest optical mode at Γ is 56 cm⁻¹, with 72% of its kinetic energy on Sb and 28% on Ba; and the lowest mode of the waves that double the cell, at the zone-boundary point q = (0, 0, 1) ≡ (0, 1, 0), is 26 cm⁻¹, moving the atoms mostly along a, with 54% of its kinetic energy on Sb and 40% on Ba. Under 40 cm⁻¹ the fit can be off by tens of cm⁻¹, and can hide a weak instability. A mode can be low because its atoms are heavy, so these shares needn't show which atom is held most loosely.", "A separate calculation of its harmonic spectrum, by frozen waves, found no imaginary mode at its own wavevectors."]}, "run_times": {"this_property": ["Drawing of randomly displaced supercells: 1 s on 4 vCPUs (AMD EPYC).", "r²SCAN+rVV10 single point, 130 runs: from 7 s (40 atoms, 4 k-points) to 23 s (50 atoms, 9 k-points) on 16 vCPUs (AMD EPYC), summing to 30 min.", "r²SCAN+rVV10 single point, 2 runs (30 atoms, 4 k-points): 18 to 19 s each on 4 vCPUs (AMD EPYC).", "r²SCAN DFPT permittivity and Born charges with their ground state (10 atoms, 72 k-points, 324-point k-mesh for the density and further k-points of its own for the field's response): 2.5 min on 16 vCPUs (AMD EPYC).", "phono3py and FourPhonon, phonon Boltzmann transport with three-phonon scattering and randomly sampled four-phonon processes, after a fit of force constants to given forces (10 atoms, 990 three-phonon q-points): 3.5 min on 16 vCPUs (AMD EPYC).", "Together these used 9.7 vCPU-hours."]}}